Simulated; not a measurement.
{"formula": "Sr6InRu2O12", "space_group": "C2/m", "property": "Bader charges", "method": {"name": "r²SCAN, with Bader's analysis of the density", "program": "our DFT code", "known_error": "In our tests on over 100 crystals, our DFT code's and VASP's mean charges of an element differed by 0.01 e in the median, and by about 0.3 e at most, in perchlorates, where our DFT code's match a calculation with all the electrons."}, "notes": ["Sites are numbered by element in the order of the structure's list, and are given only where an element's atoms differ by 0.05 e or more.", "A Bader charge is not an oxidation state: in a salt it's usually smaller, and in an alloy it also counts how the atoms share the space.", "Our own script averages the atoms' charges, and gives any maximum of the density on a bond between two like atoms of a non-metal or metalloid to those atoms.", "Electrons between the atoms, as in an electride, count as an atom's unless the density has a maximum there.", "The remaining notes are on the crystal's structure and ground state.", "Without a U, r²SCAN can turn an insulating oxide or halide with moments into a metal.", "r²SCAN can give a metal moments that are too large, or that the real one lacks, and can choose the wrong order."], "caution": "The crystal's structure or ground state is in some doubt; see the notes after the results.", "values": {"mean_charges_e": {"Sr": 1.6, "In": 1.96, "Ru": 1.97, "O": -1.29}, "charges_of_unlike_sites_e": {"O1": -1.2, "O2": -1.44, "O3": -1.3, "O4": -1.28, "O5": -1.27}, "mean_basin_volumes_Å3": {"Sr": 16.9, "In": 10.4, "Ru": 9.8, "O": 14.2}}, "structure": {"cell": {"a": 17.016, "b": 5.668, "c": 6.861, "beta": 114.34}, "sites": [["Sr", "4i", 0.1204, 0, 0.7147], ["Sr", "4i", 0.2128, 0, 0.2879], ["Sr", "4i", 0.4494, 0, 0.713], ["In", "2a", 0, 0, 0], ["Ru", "4i", 0.3316, 0, 0.0038], ["O", "4e", 0.25, 0.25, 0], ["O", "4i", 0.0616, 0, 0.337], ["O", "4i", 0.2799, 0, 0.6844], ["O", "4i", 0.3806, 0, 0.3197], ["O", "8j", 0.0866, 0.2628, -0.0073]], "relaxed_in": "r²SCAN", "starting_structure": "a guess, made by putting other elements into another crystal's structure, and relaxing or resizing it with learned potentials"}, "ground_state": {"method": "r²SCAN", "program": "our DFT code", "energy_above_hull_meV_per_atom": 0, "magnetic_order": "ferromagnetic", "kind_of_order_is_decided_in_this_method": false}, "notes_on_the_results": {"notes": ["The remaining notes are on the crystal's structure and ground state.", "The magnetic order is undecided, since the lowest states are too close to rank with confidence.", "The ground state leaves out spin–orbit coupling, which is strong on Ru, and can change or remove the moments, and with them the order and any gap."]}, "run_times": {"this_property": ["Our DFT code, r²SCAN single point with Bader charges (21 atoms, 315 k-points, spin-polarised): 52 s on 16 vCPUs (AMD EPYC)."]}}